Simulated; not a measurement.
{"material": "P6₃/mmc NiAs(10-10) on Fd-3m La₂Zr₂O₇(110)", "family": "metals on semiconductors and insulators", "design": {"substrate": "La2Zr2O7", "film": "NiAs", "fit": 1}, "method": "One abrupt interface between two stoichiometric slabs in vacuum, at 0 K, with the film strained to the substrate. Indices are on the axes of each space group's standard setting. Each crystal was relaxed beforehand in r²SCAN+rVV10 in VASP. The learned potential PET-MAD ranked its faces and endings, and with D3 chose the arrangement, and but for magnetic metals and some other magnets set the film's thinning and inner displacements and each slab's far face, which DFT holds as they are. r²SCAN+rVV10 in our DFT code (PAW, 480 eV, dipole correction) relaxed up to 6 Å on each side of the interface, and the same atoms of each slab alone, for up to three pairs of endings. The values are those of the pair with the highest work of separation less the cost of its two cuts, which is the potential's less what the bare slabs gain in DFT. Band edges are those of the unstrained bulk crystals in HSE06, plus any spin–orbit shift from r²SCAN in VASP, lined up by the atoms' potentials in each slab's middle, and followed to the interface along any field there.", "check_against_measurements": {"summary": "The barriers were compared with published measurements on 249 pairs, whatever face was measured and with a pair's two barriers related by its measured gap, and were 0.45 eV off for electrons and 0.53 for holes (root mean square), with the largest misses on wide gaps. Their differences between two substrates under one metal beat predicting none, though for electrons only narrowly without the gaps of over 5 eV, but those between two metals on one substrate didn't: they were 0.44 eV off against 0.38, though 70% of those measured at 0.2 eV or more had the right sign. The works were compared with those of 62 pairs, mostly from liquid drops on ceramics or glass and then raised by 28% (the median by which the solid metals' calculated surface energies exceed their liquids' measured surface tensions), and were 0.76 J/m² too high on average, most of all on nitrides, SiC and diamond, and their differences were worse than predicting none (1.04 against 0.54 J/m²). The dipole is unchecked. Where two metals' barriers were calculated to differ by 0.65 eV or more, the measured difference was typically a third of that, so a ranking of metals is the calculation's, and may not hold in real contacts. The 25 electron barriers that were calculated at 0.6 eV or less, with 1.5 eV or more for holes, were 0.5 eV too low on average. About a fifth of the library was added after this comparison: most of its magnets, ordered alloys and semimetals, every crystal of over 24 atoms, and those with Pr, Nd or a noble gas. Eleven electron barriers with those metals, seven of them Cr's, were then 0.77 eV off, or 0.43 without Cr on BN, which was 2.2 eV too low. Three more were stopped unfinished.", "properties": {"electron barrier": {"bar": "missed, with an error in a change of substrate of 0.63 eV, against a bar of 0.40 and 1.31 for predicting no change", "least_change_taken_as_resolved": "0.65 eV"}, "hole barrier": {"bar": "missed, with an error in a change of substrate of 0.80 eV, against a bar of 0.40 and 1.71 for predicting no change", "least_change_taken_as_resolved": "0.8 eV"}}, "failed": {"a barrier's change between two metals on one substrate": "an error of 0.44 eV, against a bar of 0.40 and 0.38 for predicting no change", "work of separation": "an error in a change of 1.04 J/m², against a bar of 0.45 and 0.54 for predicting no change"}}, "known_limit": "Against measurements of liquid metals on crystals with a gap, this method's works of separation did worse than predicting no change. They are those of ideal, clean faces, and can be many times the measured ones, above all on diamond, SiC and nitrides. Our DFT code often warns that a k-mesh, which is shifted off Γ, lacks the crystal's symmetry. For 107 bulk crystals with that warning, the HSE06 gaps were within 0.1 eV of VASP's. Its effect on the slabs is untested.", "warnings": ["Nothing tests how far the two crystals would react in time, or whether this interface could be grown. Other faces, endings or oxygen contents can give very different values."], "caution": "Some of these results are doubtful; see the notes after them.", "substrate": {"formula": "La2Zr2O7", "space_group": "Fd-3m", "lattice_lengths_A": [10.784, 10.784, 10.784], "face": "(110)", "cells_in_the_ending": 1, "outer_planes_before_relaxing": "O₂, LaZr at 0.3 Å, O₂ at 0.7 Å, La₂Zr₂O₆ at 2.2 Å (the cut goes through a plane of O₄, and leaves it partly filled, with O₂)", "on_the_relaxed_bare_face": "each element's outermost atom lies at a depth of 0.0 Å for O, 0.2 Å for La and 0.3 Å for Zr", "hse06_gap_eV": 5.55, "r2scan_rvv10_gap_without_spin_orbit_coupling_eV": 4.49, "spin_orbit_coupling_included": true, "bare_ionisation_energy_eV": 6.64, "bare_electron_affinity_eV": 1.1}, "film": {"formula": "NiAs", "space_group": "P6_3/mmc", "lattice_lengths_A": [3.593, 3.593, 4.999], "face": "(10-10)", "cells_in_the_ending": 1, "outer_planes_before_relaxing": "As, Ni₂ at 1.0 Å, As at 2.1 Å", "on_the_relaxed_bare_face": "each element's outermost atom lies at a depth of 0.0 Å for As and 1.1 Å for Ni", "note": "The lattice lengths are the unstrained crystal's, and the bare levels the strained film's.", "bare_work_function_eV": 5.1}, "fit": "9 cells of NiAs(10-10) on 2 of La₂Zr₂O₇(110), with [1-21-6] along [001], in 164.5 Å² and 364 atoms; the film is strained by +1.7% and +0.0% in the plane and −0.7% along its normal", "values": {"electron_barrier_eV": 2.44, "hole_barrier_eV": 3.11, "work_of_separation_J_per_m2": 0.52, "shortest_distance_across_A": 1.8, "interface_dipole_eV": 1.57}, "standard_errors": {}, "definitions": {"electron_barrier_eV": "The substrate's conduction edge less the Fermi level.", "hole_barrier_eV": "The Fermi level less the substrate's valence edge.", "work_of_separation_J_per_m2": "The energy to part the interface into two relaxed slabs, with the film still strained.", "shortest_distance_across_A": "The shortest distance between an atom of the substrate and one of the film.", "interface_dipole_eV": "How far joining raises the film's levels against the substrate's, from where a common vacuum level puts them."}, "search": ["the learned potential PET-MAD, with D3's dispersion, relaxed 32 placings, and has a work of separation of 0.58 J/m² for this one", "La₂Zr₂O₇ ends, before relaxing and in one cell of its face, in O₂, LaZr at 0.3 Å, O₂ at 0.7 Å, La₂Zr₂O₆ at 2.2 Å (the cut goes through a plane of O₄, and leaves it partly filled, with O₂)", "NiAs ends, before relaxing and in one cell of its face, in As, Ni₂ at 1.0 Å, As at 2.1 Å"], "other_endings": [], "bonding": "shortest distance across 1.80 Å (As–O, the film's atom first); contacts within 1.17 times their covalent radii and 0.7 Å of both atoms' shortest: As–O 1.2 per nm² at 1.80–1.83 Å, As–La 1.8 per nm² at 2.98–3.47 Å, As–Zr 1.2 per nm² at 3.15–3.32 Å, Ni–Zr 1.2 per nm² at 3.17–3.41 Å, Ni–La 1.8 per nm² at 3.25–3.69 Å", "structure": {"cell_A": [[0.0, 10.784, 0.0], [-15.25, 0.0, 0.0], [0.0, 0.0, 46.08]], "symbols": "O O La Zr O O La La Zr Zr O O O O O O O O O O La La Zr Zr O O O O La La Zr Zr O O O O O O O O O O La La Zr Zr O O O O La La Zr Zr O O O O O O O O O O La La Zr Zr O O O O La La Zr Zr O O O O O O O O O O La La Zr Zr O O O O La La Zr Zr O O O O O O O O La Zr O O O O La Zr O O La La Zr Zr O O O O O O O O O O La La Zr Zr O O O O La La Zr Zr O O O O O O O O O O La La Zr Zr O O O O La La Zr Zr O O O O O O O O O O La La Zr Zr O O O O La La Zr Zr O O O O O O O O O O La La Zr Zr O O O O La La Zr Zr O O O O O O O O La Zr O O As Ni Ni As As Ni Ni As As Ni Ni As As Ni Ni As As Ni Ni As As Ni Ni As As Ni Ni As As Ni Ni As As Ni Ni As As Ni Ni As As Ni Ni As As Ni Ni As As Ni Ni As As Ni Ni As As Ni Ni As As Ni Ni As As Ni Ni As As Ni Ni As As Ni Ni As As Ni Ni As As Ni Ni As As Ni Ni As As Ni Ni As As Ni Ni As As Ni Ni As As Ni Ni As As Ni Ni As As Ni Ni As As Ni Ni As As Ni Ni As As Ni Ni As As Ni Ni As As Ni Ni As As Ni Ni As As Ni Ni As As Ni Ni As", "substrate_atoms": 220, "positions_from_the_learned_potential_A": [[-1.7, 8.13, 6.88], [-5.93, 8.14, 6.88], [-3.82, 9.62, 7.1], [-7.63, 9.26, 7.2], [-6.13, 0.01, 7.43], [-1.49, 0.01, 7.43], [-5.7, 6.74, 8.88], [-1.93, 6.74, 8.88], [-5.82, 1.2, 9.05], [-1.81, 1.2, 9.04], [-3.82, 8.34, 8.92], [-7.63, 5.55, 9.03], [-7.63, 2.13, 8.97], [-3.81, 0.68, 8.75], [-7.62, 8.57, 9.04], [-3.81, 5.23, 8.96], [-6.03, 10.75, 10.57], [-5.37, 2.71, 10.42], [-2.26, 2.71, 10.42], [-1.6, 10.75, 10.57], [-7.63, 4.05, 10.72], [-3.81, 9.31, 10.96], [-7.63, 9.36, 10.95], [-3.81, 4.12, 10.73], [-1.6, 8.11, 11.21], [-2.24, 5.39, 11.24], [-5.38, 5.39, 11.23], [-6.03, 8.11, 11.21], [-1.91, 1.35, 12.77], [-5.72, 1.35, 12.77], [-1.91, 6.74, 12.77], [-5.72, 6.74, 12.77], [-7.63, 2.7, 12.77], [-3.81, 0.0, 12.77], [-3.81, 7.63, 12.77], [-7.63, 5.85, 12.77], [-3.81, 3.16, 12.77], [-7.63, 10.32, 12.77], [-2.23, 5.39, 14.35], [-1.58, 8.09, 14.35], [-6.05, 8.09, 14.35], [-5.39, 5.39, 14.35], [-3.81, 9.44, 14.67], [-7.63, 4.04, 14.67], [-3.81, 4.04, 14.67], [-7.63, 9.44, 14.67], [-5.39, 2.7, 15.0], [-6.05, 0.0, 15.0], [-1.58, 0.0, 15.0], [-2.23, 2.7, 15.0], [-5.72, 6.74, 16.58], [-1.91, 6.74, 16.58], [-5.72, 1.35, 16.58], [-1.91, 1.35, 16.58], [-3.81, 8.09, 16.58], [-7.63, 5.39, 16.58], [-7.63, 2.23, 16.58], [-3.81, 0.46, 16.58], [-7.63, 8.55, 16.58], [-3.81, 4.93, 16.58], [-6.05, 0.0, 18.16], [-5.39, 2.7, 18.16], [-2.23, 2.7, 18.16], [-1.58, 0.0, 18.16], [-7.63, 4.04, 18.49], [-3.81, 9.44, 18.49], [-7.63, 9.44, 18.49], [-3.81, 4.04, 18.49], [-1.58, 8.09, 18.81], [-2.23, 5.39, 18.81], [-5.39, 5.39, 18.81], [-6.05, 8.09, 18.81], [-1.91, 1.35, 20.39], [-5.72, 1.35, 20.39], [-1.91, 6.74, 20.39], [-5.72, 6.74, 20.39], [-7.63, 2.7, 20.39], [-3.81, 0.0, 20.39], [-3.81, 7.63, 20.39], [-7.63, 5.85, 20.39], [-3.81, 3.16, 20.39], [-7.63, 10.32, 20.39], [-2.27, 5.4, 21.92], [-1.59, 8.13, 21.92], [-6.06, 8.09, 21.98], [-5.39, 5.39, 21.93], [-3.76, 9.27, 22.22], [-7.61, 4.04, 22.42], [-3.8, 4.11, 22.4], [-7.63, 9.38, 22.29], [-5.39, 2.69, 22.71], [-5.98, 10.75, 22.63], [-1.66, 10.78, 22.54], [-2.22, 2.75, 22.63], [-5.68, 6.7, 24.18], [-1.95, 6.68, 24.49], [-5.76, 1.23, 24.14], [-1.8, 1.28, 24.05], [-3.82, 8.31, 24.3], [-7.64, 5.54, 24.1], [-7.59, 2.12, 24.27], [-3.77, 0.96, 24.56], [-7.69, 8.62, 24.23], [-3.85, 5.18, 24.18], [-6.07, 10.57, 25.62], [-1.43, 10.68, 25.42], [-3.46, 9.75, 26.15], [-15.17, 9.24, 26.06], [-1.65, 8.16, 26.28], [-6.25, 7.68, 26.4], [-9.32, 8.13, 6.88], [-13.55, 8.14, 6.88], [-11.44, 9.62, 7.1], [-0.0, 9.26, 7.2], [-13.76, 0.01, 7.43], [-9.12, 0.01, 7.43], [-13.32, 6.74, 8.88], [-9.55, 6.74, 8.88], [-13.44, 1.2, 9.05], [-9.44, 1.2, 9.04], [-11.44, 8.34, 8.92], [-15.25, 5.55, 9.03], [-15.25, 2.13, 8.97], [-11.44, 0.68, 8.75], [-15.25, 8.57, 9.04], [-11.44, 5.23, 8.96], [-13.65, 10.75, 10.57], [-13.0, 2.71, 10.42], [-9.88, 2.71, 10.42], [-9.22, 10.75, 10.57], [-0.0, 4.05, 10.72], [-11.44, 9.31, 10.96], [-0.0, 9.36, 10.95], [-11.44, 4.12, 10.73], [-9.22, 8.11, 11.21], [-9.87, 5.39, 11.24], [-13.01, 5.39, 11.23], [-13.65, 8.11, 11.21], [-9.53, 1.35, 12.77], [-13.34, 1.35, 12.77], [-9.53, 6.74, 12.77], [-13.34, 6.74, 12.77], [-15.25, 2.7, 12.77], [-11.44, 0.0, 12.77], [-11.44, 7.63, 12.77], [-15.25, 5.85, 12.77], [-11.44, 3.16, 12.77], [-15.25, 10.32, 12.77], [-9.86, 5.39, 14.35], [-9.2, 8.09, 14.35], [-13.67, 8.09, 14.35], [-13.02, 5.39, 14.35], [-11.44, 9.44, 14.67], [-15.25, 4.04, 14.67], [-11.44, 4.04, 14.67], [-15.25, 9.44, 14.67], [-13.02, 2.7, 15.0], [-13.67, 0.0, 15.0], [-9.2, 0.0, 15.0], [-9.86, 2.7, 15.0], [-13.34, 6.74, 16.58], [-9.53, 6.74, 16.58], [-13.34, 1.35, 16.58], [-9.53, 1.35, 16.58], [-11.44, 8.09, 16.58], [-15.25, 5.39, 16.58], [-15.25, 2.23, 16.58], [-11.44, 0.46, 16.58], [-15.25, 8.55, 16.58], [-11.44, 4.93, 16.58], [-13.67, 0.0, 18.16], [-13.02, 2.7, 18.16], [-9.86, 2.7, 18.16], [-9.2, 0.0, 18.16], [-15.25, 4.04, 18.49], [-11.44, 9.44, 18.49], [-15.25, 9.44, 18.49], [-11.44, 4.04, 18.49], [-9.2, 8.09, 18.81], [-9.86, 5.39, 18.81], [-13.02, 5.39, 18.81], [-13.67, 8.09, 18.81], [-9.53, 1.35, 20.39], [-13.34, 1.35, 20.39], [-9.53, 6.74, 20.39], [-13.34, 6.74, 20.39], [-15.25, 2.7, 20.39], [-11.44, 0.0, 20.39], [-11.44, 7.63, 20.39], [-15.25, 5.85, 20.39], [-11.44, 3.16, 20.39], [-15.25, 10.32, 20.39], [-9.87, 5.41, 21.94], [-9.19, 8.11, 21.95], [-13.67, 8.12, 21.92], [-12.98, 5.41, 21.92], [-11.47, 9.28, 22.17], [-0.02, 4.12, 22.39], [-11.44, 4.11, 22.41], [-0.01, 9.37, 22.28], [-13.02, 2.74, 22.66], [-13.61, 10.77, 22.59], [-9.25, 10.77, 22.62], [-9.82, 2.74, 22.71], [-13.33, 6.71, 24.29], [-9.59, 6.7, 24.2], [-13.44, 1.28, 24.07], [-9.43, 1.27, 24.11], [-11.4, 8.29, 24.18], [-0.03, 5.52, 24.15], [-15.25, 2.22, 24.17], [-11.43, 0.97, 24.53], [-0.01, 8.54, 24.15], [-11.41, 5.18, 24.19], [-13.76, 10.75, 25.56], [-9.13, 10.72, 25.67], [-11.55, 9.75, 25.99], [-7.63, 9.44, 26.07], [-9.51, 8.08, 26.41], [-13.49, 8.08, 26.12], [-7.11, 10.24, 39.2], [-9.22, 9.69, 38.15], [-8.4, 1.21, 38.15], [-9.65, 3.05, 37.39], [-8.81, 0.06, 36.18], [-10.93, 10.24, 35.23], [-10.07, 1.86, 35.23], [-7.96, 2.45, 34.22], [-7.11, 10.24, 33.18], [-9.22, 9.65, 32.17], [-8.38, 1.24, 32.16], [-9.66, 3.03, 31.18], [-8.79, 0.11, 30.02], [-7.57, 9.05, 29.08], [-6.68, 0.66, 29.18], [-7.96, 2.41, 28.1], [-10.5, 0.65, 39.2], [-12.6, 0.1, 38.15], [-11.79, 2.41, 38.15], [-13.04, 4.25, 37.39], [-12.19, 1.26, 36.18], [-14.32, 0.65, 35.23], [-13.46, 3.06, 35.23], [-11.35, 3.65, 34.22], [-10.5, 0.66, 33.18], [-12.6, 0.06, 32.2], [-11.78, 2.45, 32.17], [-13.04, 4.24, 31.19], [-12.19, 1.3, 30.03], [-10.92, 10.21, 29.27], [-10.09, 1.87, 29.16], [-11.38, 3.59, 28.11], [-8.81, 5.45, 39.2], [-10.91, 4.89, 38.15], [-10.09, 7.2, 38.15], [-11.35, 9.04, 37.39], [-10.5, 6.05, 36.18], [-12.62, 5.44, 35.23], [-11.77, 7.85, 35.23], [-9.65, 8.45, 34.22], [-8.81, 5.45, 33.18], [-10.92, 4.85, 32.17], [-10.06, 7.23, 32.16], [-11.34, 9.04, 31.25], [-10.46, 5.98, 30.05], [-9.26, 4.15, 29.17], [-8.29, 6.6, 29.27], [-9.61, 8.26, 28.24], [-13.89, 1.85, 39.2], [-0.74, 1.3, 38.15], [-15.18, 3.61, 38.15], [-1.18, 5.45, 37.39], [-0.33, 2.45, 36.18], [-2.46, 1.85, 35.23], [-1.6, 4.26, 35.23], [-14.74, 4.85, 34.22], [-13.89, 1.86, 33.18], [-0.75, 1.28, 32.18], [-15.17, 3.67, 32.16], [-1.18, 5.47, 31.18], [-0.36, 2.54, 30.04], [-14.37, 0.67, 29.43], [-13.51, 3.13, 29.19], [-14.71, 4.96, 28.08], [-12.19, 6.65, 39.2], [-14.3, 6.09, 38.15], [-13.48, 8.4, 38.15], [-14.74, 10.24, 37.39], [-13.89, 7.25, 36.18], [-0.76, 6.64, 35.23], [-15.16, 9.05, 35.23], [-13.04, 9.64, 34.22], [-12.19, 6.65, 33.18], [-14.3, 6.04, 32.16], [-13.46, 8.42, 32.19], [-14.75, 10.23, 31.34], [-13.89, 7.14, 30.02], [-12.57, 5.37, 29.18], [-11.75, 7.84, 29.29], [-13.11, 9.67, 28.49], [-2.03, 3.05, 39.2], [-4.13, 2.5, 38.15], [-3.31, 4.8, 38.15], [-4.57, 6.65, 37.39], [-3.72, 3.65, 36.18], [-5.84, 3.05, 35.23], [-4.99, 5.46, 35.23], [-2.87, 6.05, 34.22], [-2.03, 3.05, 33.18], [-4.16, 2.48, 32.17], [-3.29, 4.84, 32.15], [-4.57, 6.64, 31.18], [-3.71, 3.72, 29.98], [-2.48, 1.84, 29.25], [-1.57, 4.33, 29.17], [-2.91, 6.01, 28.06], [-0.33, 7.84, 39.2], [-2.44, 7.29, 38.15], [-1.62, 9.6, 38.15], [-2.88, 0.66, 37.39], [-2.03, 8.45, 36.18], [-4.15, 7.84, 35.23], [-3.3, 10.25, 35.23], [-1.18, 0.06, 34.22], [-0.33, 7.85, 33.18], [-2.46, 7.25, 32.16], [-1.64, 9.65, 32.2], [-2.88, 0.7, 31.24], [-2.04, 8.45, 30.06], [-0.8, 6.64, 29.18], [-15.14, 9.04, 29.39], [-1.15, 0.02, 28.36], [-5.42, 4.25, 39.2], [-7.52, 3.7, 38.15], [-6.7, 6.0, 38.15], [-7.96, 7.85, 37.39], [-7.11, 4.85, 36.18], [-9.23, 4.24, 35.23], [-8.38, 6.66, 35.23], [-6.26, 7.25, 34.22], [-5.42, 4.25, 33.18], [-7.54, 3.65, 32.16], [-6.69, 6.04, 32.13], [-7.93, 7.88, 31.2], [-7.13, 4.71, 30.01], [-5.82, 2.97, 29.18], [-5.01, 5.49, 29.17], [-6.22, 7.34, 28.17], [-3.72, 9.04, 39.2], [-5.83, 8.49, 38.15], [-5.01, 0.01, 38.15], [-6.26, 1.85, 37.39], [-5.42, 9.64, 36.18], [-7.54, 9.04, 35.23], [-6.68, 0.66, 35.23], [-4.57, 1.26, 34.22], [-3.72, 9.04, 33.18], [-5.82, 8.44, 32.18], [-5.0, 0.06, 32.17], [-6.26, 1.85, 31.18], [-5.44, 9.63, 30.04], [-4.1, 7.81, 29.17], [-3.31, 10.27, 29.29], [-4.54, 1.27, 28.14]], "relaxed_positions_A": [[-1.7, 8.13, 6.88], [-5.93, 8.14, 6.88], [-3.82, 9.62, 7.1], [-7.63, 9.26, 7.2], [-6.13, 0.01, 7.43], [-1.49, 0.01, 7.43], [-5.7, 6.74, 8.88], [-1.93, 6.74, 8.88], [-5.82, 1.2, 9.05], [-1.81, 1.2, 9.04], [-3.82, 8.34, 8.92], [-7.63, 5.55, 9.03], [-7.63, 2.13, 8.97], [-3.81, 0.68, 8.75], [-7.62, 8.57, 9.04], [-3.81, 5.23, 8.96], [-6.03, 10.75, 10.57], [-5.37, 2.71, 10.42], [-2.26, 2.71, 10.42], [-1.6, 10.75, 10.57], [-7.63, 4.05, 10.72], [-3.81, 9.31, 10.96], [-7.63, 9.36, 10.95], [-3.81, 4.12, 10.73], [-1.6, 8.11, 11.21], [-2.24, 5.39, 11.24], [-5.38, 5.39, 11.23], [-6.03, 8.11, 11.21], [-1.91, 1.35, 12.77], [-5.72, 1.35, 12.77], [-1.91, 6.74, 12.77], [-5.72, 6.74, 12.77], [-7.63, 2.7, 12.77], [-3.81, 0.0, 12.77], [-3.81, 7.63, 12.77], [-7.63, 5.85, 12.77], [-3.81, 3.16, 12.77], [-7.63, 10.32, 12.77], [-2.23, 5.39, 14.35], [-1.58, 8.09, 14.35], [-6.05, 8.09, 14.35], [-5.39, 5.39, 14.35], [-3.81, 9.44, 14.67], [-7.63, 4.04, 14.67], [-3.81, 4.04, 14.67], [-7.63, 9.44, 14.67], [-5.39, 2.7, 15.0], [-6.05, 0.0, 15.0], [-1.58, 0.0, 15.0], [-2.23, 2.7, 15.0], [-5.72, 6.74, 16.58], [-1.91, 6.74, 16.58], [-5.72, 1.35, 16.58], [-1.91, 1.35, 16.58], [-3.81, 8.09, 16.58], [-7.63, 5.39, 16.58], [-7.63, 2.23, 16.58], [-3.81, 0.46, 16.58], [-7.63, 8.55, 16.58], [-3.81, 4.93, 16.58], [-6.05, 0.0, 18.16], [-5.39, 2.7, 18.16], [-2.23, 2.7, 18.16], [-1.58, 0.0, 18.16], [-7.63, 4.04, 18.49], [-3.81, 9.44, 18.49], [-7.63, 9.44, 18.49], [-3.81, 4.04, 18.49], [-1.58, 8.09, 18.81], [-2.23, 5.39, 18.81], [-5.39, 5.39, 18.81], [-6.05, 8.09, 18.81], [-1.91, 1.35, 20.39], [-5.72, 1.35, 20.39], [-1.91, 6.74, 20.39], [-5.72, 6.74, 20.39], [-7.63, 2.7, 20.39], [-3.81, 0.0, 20.39], [-3.81, 7.63, 20.39], [-7.63, 5.85, 20.39], [-3.81, 3.16, 20.39], [-7.63, 10.32, 20.39], [-2.26, 5.4, 21.93], [-1.6, 8.12, 21.95], [-6.06, 8.08, 21.99], [-5.4, 5.39, 21.94], [-3.79, 9.3, 22.22], [-7.61, 4.04, 22.41], [-3.81, 4.1, 22.4], [-7.63, 9.38, 22.27], [-5.4, 2.69, 22.7], [-5.99, 10.74, 22.63], [-1.64, 10.78, 22.56], [-2.22, 2.73, 22.63], [-5.68, 6.67, 24.2], [-1.94, 6.7, 24.33], [-5.77, 1.23, 24.13], [-1.81, 1.29, 24.07], [-3.86, 8.3, 24.29], [-7.63, 5.52, 24.12], [-7.6, 2.12, 24.26], [-3.78, 0.9, 24.53], [-7.68, 8.58, 24.24], [-3.84, 5.16, 24.18], [-6.08, 10.58, 25.63], [-1.44, 10.68, 25.47], [-3.49, 9.7, 26.12], [-15.18, 9.2, 26.01], [-1.67, 8.13, 26.24], [-6.24, 7.72, 26.47], [-9.32, 8.13, 6.88], [-13.55, 8.14, 6.88], [-11.44, 9.62, 7.1], [-0.0, 9.26, 7.2], [-13.76, 0.01, 7.43], [-9.12, 0.01, 7.43], [-13.32, 6.74, 8.88], [-9.55, 6.74, 8.88], [-13.44, 1.2, 9.05], [-9.44, 1.2, 9.04], [-11.44, 8.34, 8.92], [-15.25, 5.55, 9.03], [-15.25, 2.13, 8.97], [-11.44, 0.68, 8.75], [-15.25, 8.57, 9.04], [-11.44, 5.23, 8.96], [-13.65, 10.75, 10.57], [-13.0, 2.71, 10.42], [-9.88, 2.71, 10.42], [-9.22, 10.75, 10.57], [-0.0, 4.05, 10.72], [-11.44, 9.31, 10.96], [-0.0, 9.36, 10.95], [-11.44, 4.12, 10.73], [-9.22, 8.11, 11.21], [-9.87, 5.39, 11.24], [-13.01, 5.39, 11.23], [-13.65, 8.11, 11.21], [-9.53, 1.35, 12.77], [-13.34, 1.35, 12.77], [-9.53, 6.74, 12.77], [-13.34, 6.74, 12.77], [-15.25, 2.7, 12.77], [-11.44, 0.0, 12.77], [-11.44, 7.63, 12.77], [-15.25, 5.85, 12.77], [-11.44, 3.16, 12.77], [-15.25, 10.32, 12.77], [-9.86, 5.39, 14.35], [-9.2, 8.09, 14.35], [-13.67, 8.09, 14.35], [-13.02, 5.39, 14.35], [-11.44, 9.44, 14.67], [-15.25, 4.04, 14.67], [-11.44, 4.04, 14.67], [-15.25, 9.44, 14.67], [-13.02, 2.7, 15.0], [-13.67, 0.0, 15.0], [-9.2, 0.0, 15.0], [-9.86, 2.7, 15.0], [-13.34, 6.74, 16.58], [-9.53, 6.74, 16.58], [-13.34, 1.35, 16.58], [-9.53, 1.35, 16.58], [-11.44, 8.09, 16.58], [-15.25, 5.39, 16.58], [-15.25, 2.23, 16.58], [-11.44, 0.46, 16.58], [-15.25, 8.55, 16.58], [-11.44, 4.93, 16.58], [-13.67, 0.0, 18.16], [-13.02, 2.7, 18.16], [-9.86, 2.7, 18.16], [-9.2, 0.0, 18.16], [-15.25, 4.04, 18.49], [-11.44, 9.44, 18.49], [-15.25, 9.44, 18.49], [-11.44, 4.04, 18.49], [-9.2, 8.09, 18.81], [-9.86, 5.39, 18.81], [-13.02, 5.39, 18.81], [-13.67, 8.09, 18.81], [-9.53, 1.35, 20.39], [-13.34, 1.35, 20.39], [-9.53, 6.74, 20.39], [-13.34, 6.74, 20.39], [-15.25, 2.7, 20.39], [-11.44, 0.0, 20.39], [-11.44, 7.63, 20.39], [-15.25, 5.85, 20.39], [-11.44, 3.16, 20.39], [-15.25, 10.32, 20.39], [-9.86, 5.41, 21.96], [-9.19, 8.1, 21.96], [-13.67, 8.12, 21.93], [-12.99, 5.4, 21.93], [-11.45, 9.3, 22.19], [-0.01, 4.09, 22.39], [-11.44, 4.1, 22.4], [-0.01, 9.38, 22.26], [-13.03, 2.73, 22.65], [-13.63, 10.77, 22.6], [-9.25, 10.76, 22.63], [-9.82, 2.72, 22.69], [-13.32, 6.7, 24.26], [-9.58, 6.66, 24.22], [-13.45, 1.29, 24.09], [-9.44, 1.28, 24.11], [-11.38, 8.28, 24.2], [-0.02, 5.52, 24.14], [-15.26, 2.22, 24.2], [-11.44, 0.92, 24.5], [0.01, 8.52, 24.13], [-11.42, 5.15, 24.19], [-13.77, 10.74, 25.58], [-9.14, 10.72, 25.67], [-11.56, 9.74, 25.99], [-7.64, 9.43, 26.04], [-9.48, 8.09, 26.48], [-13.5, 8.07, 26.14], [-7.11, 10.25, 39.26], [-9.21, 9.7, 38.21], [-8.39, 1.22, 38.21], [-9.65, 3.06, 37.44], [-8.8, 0.07, 36.23], [-10.93, 10.25, 35.29], [-10.07, 1.87, 35.29], [-7.96, 2.47, 34.27], [-7.11, 10.25, 33.23], [-9.23, 9.66, 32.25], [-8.37, 1.25, 32.21], [-9.65, 3.06, 31.22], [-8.75, 0.16, 30.04], [-7.56, 9.07, 29.19], [-6.64, 0.71, 29.19], [-7.96, 2.44, 28.13], [-10.5, 0.67, 39.26], [-12.6, 0.11, 38.21], [-11.78, 2.42, 38.21], [-13.04, 4.26, 37.44], [-12.19, 1.27, 36.23], [-14.31, 0.66, 35.29], [-13.46, 3.07, 35.29], [-11.34, 3.66, 34.27], [-10.5, 0.67, 33.23], [-12.6, 0.08, 32.27], [-11.76, 2.46, 32.22], [-13.03, 4.27, 31.24], [-12.16, 1.28, 30.07], [-10.87, 10.21, 29.34], [-10.08, 1.89, 29.19], [-11.35, 3.65, 28.12], [-8.8, 5.46, 39.26], [-10.91, 4.9, 38.21], [-10.09, 7.21, 38.21], [-11.35, 9.06, 37.44], [-10.5, 6.06, 36.23], [-12.62, 5.45, 35.29], [-11.76, 7.86, 35.29], [-9.65, 8.46, 34.27], [-8.8, 5.46, 33.23], [-10.92, 4.86, 32.22], [-10.06, 7.25, 32.23], [-11.34, 9.04, 31.31], [-10.5, 5.96, 30.06], [-9.24, 4.18, 29.19], [-8.33, 6.61, 29.31], [-9.6, 8.3, 28.29], [-13.89, 1.86, 39.26], [-0.74, 1.31, 38.21], [-15.17, 3.62, 38.21], [-1.18, 5.46, 37.44], [-0.33, 2.47, 36.23], [-2.45, 1.86, 35.29], [-1.6, 4.27, 35.29], [-14.73, 4.86, 34.27], [-13.89, 1.87, 33.23], [-0.76, 1.29, 32.26], [-15.16, 3.67, 32.24], [-1.18, 5.47, 31.24], [-0.32, 2.58, 30.08], [-14.34, 0.7, 29.48], [-13.43, 3.1, 29.24], [-14.73, 4.86, 28.17], [-12.19, 6.66, 39.26], [-14.3, 6.1, 38.21], [-13.48, 8.41, 38.21], [-14.73, 10.25, 37.44], [-13.89, 7.26, 36.23], [-0.76, 6.65, 35.29], [-15.15, 9.06, 35.29], [-13.04, 9.65, 34.27], [-12.19, 6.66, 33.23], [-14.31, 6.06, 32.22], [-13.46, 8.44, 32.26], [-14.75, 10.25, 31.38], [-13.89, 7.19, 30.05], [-12.63, 5.41, 29.21], [-11.76, 7.85, 29.35], [-13.09, 9.7, 28.54], [-2.02, 3.06, 39.26], [-4.13, 2.51, 38.21], [-3.31, 4.81, 38.21], [-4.57, 6.66, 37.44], [-3.72, 3.66, 36.23], [-5.84, 3.06, 35.29], [-4.99, 5.47, 35.29], [-2.87, 6.06, 34.27], [-2.03, 3.06, 33.23], [-4.15, 2.48, 32.23], [-3.3, 4.85, 32.23], [-4.57, 6.65, 31.25], [-3.72, 3.72, 30.03], [-2.45, 1.87, 29.32], [-1.61, 4.34, 29.22], [-2.92, 6.04, 28.15], [-0.33, 7.85, 39.26], [-2.44, 7.3, 38.21], [-1.62, 9.61, 38.21], [-2.87, 0.67, 37.44], [-2.02, 8.46, 36.23], [-4.15, 7.85, 35.29], [-3.29, 10.26, 35.29], [-1.18, 0.07, 34.27], [-0.33, 7.86, 33.23], [-2.46, 7.26, 32.22], [-1.62, 9.65, 32.27], [-2.87, 0.7, 31.3], [-2.04, 8.45, 30.07], [-0.79, 6.63, 29.24], [-15.15, 9.07, 29.41], [-1.13, 0.09, 28.39], [-5.41, 4.26, 39.26], [-7.52, 3.71, 38.21], [-6.7, 6.01, 38.21], [-7.96, 7.86, 37.44], [-7.11, 4.86, 36.23], [-9.23, 4.26, 35.29], [-8.38, 6.67, 35.29], [-6.26, 7.26, 34.27], [-5.41, 4.26, 33.23], [-7.53, 3.66, 32.22], [-6.69, 6.06, 32.22], [-7.94, 7.88, 31.26], [-7.14, 4.74, 30.07], [-5.82, 3.02, 29.22], [-5.02, 5.5, 29.23], [-6.24, 7.35, 28.23], [-3.72, 9.05, 39.26], [-5.82, 8.5, 38.21], [-5.01, 0.02, 38.21], [-6.26, 1.87, 37.44], [-5.41, 9.65, 36.23], [-7.54, 9.05, 35.29], [-6.68, 0.68, 35.29], [-4.57, 1.27, 34.27], [-3.72, 9.06, 33.23], [-5.83, 8.46, 32.24], [-4.99, 0.06, 32.22], [-6.26, 1.86, 31.23], [-5.42, 9.68, 30.04], [-4.13, 7.84, 29.24], [-3.28, 10.3, 29.31], [-4.5, 1.32, 28.2]], "largest_force_eV_per_A": 0.055}, "notes_on_the_results": {"warnings": ["La₂Zr₂O₇'s bare levels, and so the dipole, are those of its partly filled plane, and may be far from a real surface's. So may the line-up, where the crystals hardly bond."]}, "run_times": ["structure search with the learned potential PET-MAD and D3 (364 atoms): 1,102 s on 16 vCPUs (AMD EPYC).", "r²SCAN+rVV10 potentials and edges of a bulk crystal in our DFT code (22 atoms): 9 s on 16 vCPUs (AMD EPYC).", "HSE06 band edges of a bulk crystal in our DFT code (22 atoms): 13 s on 60 vCPUs (AMD EPYC).", "r²SCAN+rVV10 relaxation of a slab in our DFT code (364 atoms): 1,823 s on 60 vCPUs (Intel Xeon).", "r²SCAN+rVV10 single point of a slab in our DFT code (364 atoms): 908 s on 60 vCPUs (Intel Xeon).", "r²SCAN+rVV10 relaxation of a slab in our DFT code, 2 runs (144 to 220 atoms): 373 to 442 s each on 16 vCPUs (AMD EPYC, Intel Xeon).", "r²SCAN+rVV10 single point of a slab in our DFT code, 2 runs (144 to 220 atoms): 385 to 659 s each on 16 vCPUs (Intel Xeon).", "r²SCAN+rVV10 relaxation of a slab in our DFT code, with no result as it stopped with an error, 2 runs: 420 to 427 s each on 16 vCPUs (Intel Xeon)."]}